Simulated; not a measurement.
{"property": "segregation of a dopant, solute or vacancy to a planar fault", "host": "GaAs", "host_structure": "zinc-blende", "fault": "intrinsic stacking fault on (1 1 1)", "guest": "P on a site of As, neutral", "series": ["Guests on sites of As at the intrinsic stacking fault on (1 1 1) in zinc-blende GaAs"], "definition": "A segregation energy is that of the cell with the guest at a site, less that with it at the reference, 12.7 Å from the fault's middle. A negative one means that the fault binds the guest. The record is for this charge alone, which needn't be the stable one.", "method": "r²SCAN in VASP 6.6.1, with plane waves and PAW, in a fixed periodic cell of 192 sites, in which the faults lie 26 Å apart and the guest 13.9 Å from its images. The learned potential PET-MAD, which knows no charge, relaxed 20 starts, with the guest or its neighbours pushed off each site. r²SCAN relaxed every atom, from each ideal site, shaken and without symmetry. It took the PAW files As, Ga and P, and our own optimiser moved the atoms. Any Bader charges are critic2's, on VASP's grid, and any moments are within the PAW spheres. The plane waves had a cutoff of 350 eV, with Gaussian smearing of 0.01 eV, and energies are taken to zero width. The k-mesh was 2×2×1, shifted off Γ. Each final structure was run with and without spin, unless it had closed shells and a gap of over 0.4 eV, and the lower state kept. HSE06 and PBEsol repeated the main sites as single points on r²SCAN's structures, at 350 and 350 eV. The structures were scaled by 1.002 for PBEsol, which brings the pure host to that functional's own volume. HSE06 began from r²SCAN's spin, at the one k-point (¼, ¼, ¼) and with a coarser grid for the orbitals, and its energies add r²SCAN's change from those to its own mesh and grid. There is no spin–orbit coupling, and no vibration or temperature. Neighbours are listed out to 3.00 Å, or to 1.22 times the nearest one's distance if that is more. The clean fault's and the perfect crystal's values are from smaller cells, with their own meshes and cutoffs.", "known_errors": "No segregation energy has been checked against a measurement. Wider or longer cells moved ten guests' energies by 0.003 eV (3%) on average, and at most by 0.019. A search with about three times the starts, and harder shakes, changed one of 32 cases drawn at random by over 0.01 eV: an interstitial H, by 0.08. None of those guests had a lone pair. Any checks and tests that are quoted were made in another program, our DFT code, on like cells. On 33 cases in semiconductors, the two programs' segregation energies differed on average by 0.005 eV (2%) in r²SCAN and 0.004 (2%) in HSE06, and at most by 0.04 of 1.5 eV.", "segregation_energy_on_the_site_nearest_the_fault's_middle_eV": {"r2SCAN": 0.008, "HSE06": 0.006, "PBEsol": 0.006}, "agreement": "Every method is within 0.01 of zero.", "lowest_site_near_the_fault": {"height_ang": -3.7, "segregation_energy_eV": {"r2SCAN": 0.0, "HSE06": 0.0, "PBEsol": 0.0}}, "sites": [{"height_ang": -0.41, "segregation_energy_eV": {"r2SCAN": 0.008, "HSE06": 0.006, "PBEsol": 0.006}, "r2SCAN": {"without_the_guest": {"stacking": "hexagonal", "neighbours_ang": "3 Ga at 2.459, 1 Ga at 2.467"}, "neighbours_ang": "3 Ga at 2.396, 1 Ga at 2.405", "move_off_the_site_ang": 0.0, "bader_charge_e": -0.8, "gap_on_a_mesh_that_misses_the_band_edges_eV": 1.72}}, {"height_ang": 2.88, "segregation_energy_eV": {"r2SCAN": 0.008, "HSE06": 0.006, "PBEsol": 0.007}, "r2SCAN": {"without_the_guest": {"stacking": "hexagonal", "neighbours_ang": "3 Ga at 2.457, 1 Ga at 2.467"}, "neighbours_ang": "3 Ga at 2.394, 1 Ga at 2.404", "move_off_the_site_ang": 0.0, "bader_charge_e": -0.8, "gap_on_a_mesh_that_misses_the_band_edges_eV": 1.71}}, {"height_ang": -3.7, "segregation_energy_eV": {"r2SCAN": 0.0, "HSE06": 0.0, "PBEsol": 0.0}, "r2SCAN": {"without_the_guest": {"stacking": "cubic", "neighbours_ang": "4 Ga at 2.457"}, "neighbours_ang": "4 Ga at 2.394", "move_off_the_site_ang": 0.0, "bader_charge_e": -0.8, "gap_on_a_mesh_that_misses_the_band_edges_eV": 1.72}}, {"height_ang": -10.25, "segregation_energy_eV": {"r2SCAN": 0.0}, "r2SCAN": {"without_the_guest": {"stacking": "cubic", "neighbours_ang": "4 Ga at 2.456"}, "neighbours_ang": "4 Ga at 2.393", "move_off_the_site_ang": 0.0, "bader_charge_e": -0.8, "gap_on_a_mesh_that_misses_the_band_edges_eV": 1.71}}, {"height_ang": 12.7, "role": "the reference", "stands_at_eV": 0.0, "r2SCAN": {"without_the_guest": {"stacking": "cubic", "neighbours_ang": "4 Ga at 2.456"}, "neighbours_ang": "4 Ga at 2.393", "move_off_the_site_ang": 0.0, "bader_charge_e": -0.8, "gap_on_a_mesh_that_misses_the_band_edges_eV": 1.71}}], "change_in_the_fault's_energy_for_each_percent_of_those_sites_mJ_per_m2": {"about": "It's an estimate for dilute guests spread at random, with no segregation. One part sums the energies on the 3 atomic planes of As nearest the fault, and is uncertain by about 0.2, from the reference alone. The other is from the fault's own stress, as each per cent changes the lattice by −0.036%, taken as alike along all axes.", "r2SCAN": -0.1, "its_parts": {"from_the_sites": 0.2, "from_the_lattice": -0.2}}, "relaxation_volume_at_the_reference_from_the_cell's_pressure_r2SCAN_ang3": -4.9, "clean_fault_r2SCAN": {"energy_mJ_per_m2": 51.6, "expansion_along_the_normal_ang": 0.034, "volume_for_each_site_ang3": 22.84}, "perfect_crystal_r2SCAN": {"space_group": "F-43m (216)", "unstrained_cell_to_which_the_indices_refer": {"a_ang": 5.672, "b_ang": 5.672, "c_ang": 5.672, "alpha": 90.0, "beta": 90.0, "gamma": 90.0}, "bulk_modulus_at_fixed_shape_and_sites_GPa": 74, "unstrained_gap_on_its_own_denser_mesh_eV": 0.98}, "structures_r2SCAN": {"about": "The atoms are those nearest the guest, in Å from it, with z along the fault's normal.", "cell_ang": [[12.032, -6.947, 0.0], [0.0, 13.893, 0.0], [0.0, 0.0, 26.231]], "at_a_height_of_-0.41_ang": ["P 0.000 0.000 0.000", "Ga 1.954 1.130 0.802", "Ga 0.000 -2.258 0.801", "Ga -1.955 1.129 0.801", "Ga 0.000 0.002 -2.405", "As 3.993 0.000 -0.003", "As -1.998 -3.457 -0.004", "As 1.998 -3.457 -0.004", "As 1.995 3.460 -0.003", "As -3.994 0.000 -0.004", "As -1.996 3.460 -0.004", "As 0.000 -2.303 3.274", "As -1.995 1.153 3.274", "As 1.996 1.154 3.274", "As 0.000 -2.303 -3.279", "As 1.996 1.154 -3.279", "As -1.996 1.153 -3.279", "Ga 0.001 0.002 4.117"], "at_the_reference": ["P 0.000 0.000 0.000", "Ga -1.953 -1.128 0.796", "Ga 0.000 0.000 -2.393", "Ga 0.001 2.257 0.795", "Ga 1.955 -1.129 0.795", "As -1.995 -1.152 3.257", "As 0.001 2.305 3.256", "As 1.998 -1.153 3.256", "As 1.996 1.152 -3.260", "As 0.000 -2.305 -3.259", "As -1.995 1.152 -3.260", "As -3.992 0.000 -0.002", "As 1.997 3.458 -0.001", "As -1.996 -3.458 -0.001", "As -1.996 3.458 -0.001", "As 3.994 0.000 -0.001", "As 1.998 -3.459 -0.001"]}, "run_times": ["r²SCAN relaxation of the perfect crystal, in VASP (2 atoms): 119 s on 16 vCPUs (AMD EPYC).", "r²SCAN relaxation of a fault, with single points of it and of the perfect crystal, in VASP (16 atoms): 490 s on 32 vCPUs (AMD EPYC).", "a search of a guest's sites and forms on the learned potential PET-MAD (192 atoms): 82 s on 16 vCPUs (AMD EPYC).", "r²SCAN runs of the wide cell without a guest, in VASP, 2 runs (192 atoms): 577 to 1,644 s each on 32 vCPUs (AMD EPYC).", "r²SCAN relaxation and single point of a guest at one site, in VASP, 5 runs (192 atoms): 1,140 to 1,860 s each on 32 vCPUs (AMD EPYC, Intel Xeon).", "HSE06 single points on r²SCAN's structures, in VASP, 4 runs (192 atoms): 1,870 to 3,464 s each on 32 vCPUs (AMD EPYC, Intel Xeon).", "PBEsol search for the perfect crystal's volume, in VASP (2 atoms): 22 s on 16 vCPUs (Intel Xeon).", "PBEsol single points on r²SCAN's structures, in VASP, 4 runs (192 atoms): 190 to 273 s each on 32 vCPUs (AMD EPYC)."]}